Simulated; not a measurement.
{"formula": "Ti2Fe3Al", "space_group": "P6_3/mmc", "property": "Bader charges", "method": {"name": "r²SCAN, with Bader's analysis of the density", "program": "our DFT code", "known_error": "In our tests on over 100 crystals, our DFT code's and VASP's mean charges of an element differed by 0.01 e in the median, and by about 0.3 e at most, in perchlorates, where our DFT code's match a calculation with all the electrons."}, "notes": ["A Bader charge is not an oxidation state: in a salt it's usually smaller, and in an alloy it also counts how the atoms share the space.", "Our own script averages the atoms' charges, and gives any maximum of the density on a bond between two like atoms of a non-metal or metalloid to those atoms.", "Electrons between the atoms, as in an electride, count as an atom's unless the density has a maximum there.", "The remaining notes are on the crystal's structure and ground state.", "r²SCAN can give a metal moments that are too large, or that the real one lacks, and can choose the wrong order."], "values": {"mean_charges_e": {"Ti": 1.25, "Fe": -1.19, "Al": 1.09}, "mean_basin_volumes_Å3": {"Ti": 11.1, "Fe": 16.7, "Al": 9.1}}, "structure": {"cell": {"a": 4.842, "c": 7.991}, "sites": [["Ti", "4f", "1/3", "2/3", 0.0652], ["Fe", "6h", 0.8281, 0.6562, 0.25], ["Al", "2a", 0, 0, 0]], "relaxed_in": "r²SCAN", "starting_structure": "a guess, made by putting other elements into another crystal's structure, and relaxing or resizing it with learned potentials"}, "ground_state": {"method": "r²SCAN", "program": "our DFT code", "energy_above_hull_meV_per_atom": 0, "magnetic_order": "ferrimagnetic"}, "run_times": {"this_property": ["Our DFT code, r²SCAN single point with Bader charges (12 atoms, 700 k-points, spin-polarised): 17 s on 16 vCPUs (AMD EPYC)."]}}